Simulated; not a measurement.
{"material": "P4₂/mnm IrO₂(100) on R-3m CsICl₂(10-11)", "family": "metals on semiconductors and insulators", "design": {"substrate": "CsICl2", "film": "IrO2", "fit": 1}, "method": "One abrupt interface between two stoichiometric slabs in vacuum, at 0 K, with the film strained to the substrate. Each crystal was relaxed beforehand in r²SCAN+rVV10 in VASP. The learned potential PET-MAD ranked its faces and endings, and with D3 chose the arrangement, and but for a ferromagnet set the film's thinning and inner displacements and each slab's far face, which DFT holds as they are. r²SCAN+rVV10 in our DFT code (PAW, 480 eV, dipole correction) relaxed up to 6 Å on each side of the interface, and the same atoms of each slab alone, for up to three pairs of endings. The values are those of the pair with the highest work of separation less what its two cuts cost in the potential. Band edges are those of the unstrained bulk crystals in HSE06, plus any spin–orbit shift from r²SCAN in VASP, lined up by the atoms' potentials in each slab's middle, and followed to the interface along any field there.", "check_against_measurements": {"summary": "The barriers were compared with published measurements on 249 pairs, whatever face was measured and with a pair's two barriers related by its measured gap, and were 0.45 eV off for electrons and 0.53 for holes (root mean square), with the largest misses on wide gaps. Their differences between two substrates under one metal beat predicting none, though for electrons only narrowly without the gaps of over 5 eV, but those between two metals on one substrate didn't: they were 0.44 eV off against 0.38, though 70% of those measured at 0.2 eV or more had the right sign. The works were compared with those of 62 pairs, mostly from liquid drops on ceramics or glass and then raised by 28% (the median by which the solid metals' calculated surface energies exceed their liquids' measured surface tensions), and were 0.76 J/m² too high on average, most of all on nitrides, SiC and diamond, and their differences were worse than predicting none (1.04 against 0.54 J/m²). The dipole is unchecked. Where two metals' barriers were calculated to differ by 0.65 eV or more, the measured difference was typically a third of that, so a ranking of metals is the calculation's, and may not hold in real contacts. The 25 electron barriers that were calculated at 0.6 eV or less, with 1.5 eV or more for holes, were 0.5 eV too low on average. About a fifth of the library was added after this comparison: most of its magnets, ordered alloys and semimetals, every crystal of over 24 atoms, and those with Pr, Nd or a noble gas. Eleven electron barriers with those metals, seven of them Cr's, were then 0.77 eV off, or 0.43 without Cr on BN, which was 2.2 eV too low. Three more were stopped unfinished.", "properties": {"electron barrier": {"bar": "missed, with an error in a change of substrate of 0.63 eV, against a bar of 0.40 and 1.31 for predicting no change", "least_change_taken_as_resolved": "0.65 eV"}, "hole barrier": {"bar": "missed, with an error in a change of substrate of 0.80 eV, against a bar of 0.40 and 1.71 for predicting no change", "least_change_taken_as_resolved": "0.8 eV"}}, "failed": {"a barrier's change between two metals on one substrate": "an error of 0.44 eV, against a bar of 0.40 and 0.38 for predicting no change", "work of separation": "an error in a change of 1.04 J/m², against a bar of 0.45 and 0.54 for predicting no change"}}, "warnings": ["CsICl₂'s bare levels, and so the dipole, are those of its partly filled plane, and may be far from a real surface's.", "Nothing tests whether the two crystals would react, or whether this interface could be grown. Other faces, endings or oxygen contents can give very different values."], "caution": "Some of these results are doubtful; see the notes after them.", "substrate": {"formula": "CsICl2", "space_group": "R-3m", "lattice_lengths_A": [6.236, 6.236, 12.248], "face": "(10-11)", "cells_in_the_ending": 2, "outer_planes_before_relaxing": "Cl, I at 1.0 Å, Cl at 2.1 Å", "hse06_gap_eV": 3.21, "spin_orbit_coupling_included": true, "bare_ionisation_energy_eV": 7.8, "bare_electron_affinity_eV": 4.59}, "film": {"formula": "IrO2", "space_group": "P4_2/mnm", "lattice_lengths_A": [4.47, 4.47, 3.159], "face": "(100)", "cells_in_the_ending": 1, "outer_planes_before_relaxing": "O, Ir at 0.9 Å, O at 1.7 Å, O at 2.2 Å", "bare_work_function_eV": 6.12}, "fit": "4 cells of IrO₂(100) on 2 of CsICl₂(10-11), with [01-1] along [01-1-1], in 55.7 Å² and 104 atoms; the film is strained by −0.2% and −1.3% in the plane and +0.9% along its normal", "values": {"electron_barrier_eV": 1.66, "hole_barrier_eV": 1.55, "work_of_separation_J_per_m2": 1.25, "shortest_distance_across_A": 2.31, "interface_dipole_eV": -0.13}, "standard_errors": {"work_of_separation_J_per_m2": 0.02, "electron_barrier_eV": 0.02, "hole_barrier_eV": 0.02}, "definitions": {"electron_barrier_eV": "The substrate's conduction edge less the Fermi level.", "hole_barrier_eV": "The Fermi level less the substrate's valence edge.", "work_of_separation_J_per_m2": "The energy to part the interface into two relaxed slabs, with the film still strained.", "shortest_distance_across_A": "The shortest distance between an atom of the substrate and one of the film.", "interface_dipole_eV": "How far joining raises the film's levels against the substrate's, from where a common vacuum level puts them.", "standard_errors": "Rough allowances for tied endings, a field in a slab or charge in r²SCAN's bands. They aren't statistical, and leave out the method's own error."}, "search": ["the learned potential PET-MAD, with D3's dispersion, relaxed 32 placings of 2 pairs of endings, and has a work of separation of 1.05 J/m² for this one", "CsICl₂(10-11) is made neutral by a partly filled outer plane, and ends, before relaxing and in 2 cells of its face, in Cl, I at 1.0 Å, Cl at 2.1 Å", "IrO₂ ends, before relaxing and in one cell of its face, in O, Ir at 0.9 Å, O at 1.7 Å, O at 2.2 Å"], "other_endings": ["in the same DFT with CsICl₂ ending in I, Cl₂ at 1.0 Å, Cs₂ at 2.5 Å, which ranks 0.04 J/m² behind: electron barrier 1.69 eV, hole barrier 1.52 eV, dipole −0.13 eV and work of separation 1.20 J/m²", "another pair of endings ties with the first, in this ranking or in the potential's alone, so its values could have come first"], "bonding": "shortest distance across 2.31 Å (Ir–Cl, the film's atom first); contacts within 1.17 times their covalent radii and 0.7 Å of both atoms' shortest: Ir–Cl 3.6 per nm² at 2.31 Å, Ir–I 1.8 per nm² at 2.60 Å, O–Cs 1.8 per nm² at 3.18 Å", "structure": {"cell_A": [[1.871, 5.112, 0.0], [-9.016, 5.112, 0.0], [0.0, 0.0, 48.0]], "symbols": "Cl I Cl Cs Cs Cl Cl I I Cl Cl Cs Cs Cl Cl I I Cl Cl Cs Cs Cl Cl I I Cl Cl Cs Cs Cl I Cl O Ir O O Ir O O Ir O O Ir O O Ir O O Ir O O Ir O O Ir O O Ir O O Ir O O Ir O O Ir O O Ir O O Ir O O Ir O O Ir O O Ir O O Ir O O Ir O O Ir O O Ir O O Ir O O Ir O O Ir O", "substrate_atoms": 32, "positions_from_the_learned_potential_A": [[-3.68, 7.82, 6.69], [-5.89, 6.89, 7.39], [-8.14, 5.87, 8.32], [-5.42, 3.97, 9.86], [0.39, 3.86, 9.81], [-6.06, 7.18, 11.36], [-2.6, 1.96, 10.95], [-8.0, 5.84, 12.35], [-2.58, 5.76, 12.16], [0.98, 4.49, 13.34], [-4.47, 4.49, 13.34], [-5.27, 7.73, 14.78], [-1.7, 2.62, 14.78], [-7.95, 5.85, 16.22], [-2.51, 5.85, 16.22], [1.02, 4.52, 17.25], [-4.42, 4.52, 17.25], [-0.89, 3.18, 18.28], [-4.47, 8.29, 18.28], [-7.14, 6.42, 19.72], [-1.7, 6.42, 19.72], [1.06, 4.55, 21.16], [-4.38, 4.55, 21.16], [-0.83, 3.31, 22.37], [-4.34, 8.28, 22.24], [-2.66, 2.12, 23.66], [-6.22, 6.88, 23.32], [-7.13, 10.02, 24.47], [-3.4, 5.6, 25.16], [-5.77, 4.22, 26.9], [-7.45, 7.12, 26.73], [-0.48, 4.69, 26.98], [-7.27, 7.28, 41.31], [1.28, 3.75, 40.29], [-6.08, 8.11, 39.42], [0.21, 3.0, 38.88], [0.38, 1.21, 38.02], [-6.59, 9.65, 37.15], [-7.53, 7.1, 36.62], [1.31, 3.76, 35.74], [-6.1, 8.09, 34.89], [0.19, 2.98, 34.35], [0.37, 1.2, 33.48], [-6.62, 9.64, 32.64], [-7.56, 7.08, 32.05], [1.32, 3.77, 31.2], [-6.04, 8.13, 30.41], [0.27, 3.04, 29.73], [0.38, 1.22, 28.88], [-6.62, 9.62, 28.21], [-0.04, 4.72, 41.31], [-0.5, 6.3, 40.29], [-0.73, 0.44, 39.42], [-1.57, 5.56, 38.88], [-1.41, 3.77, 38.02], [-1.24, 1.99, 37.15], [-0.3, 4.54, 36.62], [-0.48, 6.32, 35.74], [-0.74, 0.43, 34.89], [-1.59, 5.53, 34.35], [-1.41, 3.76, 33.48], [-1.25, 1.98, 32.64], [-0.31, 4.53, 32.05], [-0.46, 6.33, 31.21], [-0.69, 0.47, 30.41], [-1.54, 5.58, 29.78], [-1.41, 3.78, 28.88], [-1.27, 1.99, 28.2], [-3.7, 2.17, 41.31], [-4.16, 3.75, 40.29], [-2.51, 3.0, 39.42], [-5.23, 3.0, 38.88], [-3.19, 6.32, 38.02], [-3.02, 4.54, 37.15], [-2.09, 7.1, 36.62], [-4.14, 3.76, 35.74], [-2.53, 2.98, 34.89], [-5.25, 2.98, 34.35], [-3.2, 6.31, 33.49], [-3.04, 4.52, 32.65], [-2.1, 7.07, 32.06], [-4.13, 3.74, 31.23], [-2.46, 3.02, 30.41], [-5.19, 3.0, 29.78], [-3.26, 6.26, 29.06], [-3.04, 4.6, 28.14], [-5.48, 4.72, 41.31], [-5.95, 6.3, 40.29], [-4.3, 5.55, 39.42], [-7.02, 5.56, 38.88], [-4.98, 8.88, 38.02], [-4.81, 7.1, 37.15], [-5.74, 4.54, 36.62], [-5.92, 6.32, 35.74], [-4.31, 5.54, 34.89], [-7.04, 5.53, 34.35], [-4.99, 8.87, 33.49], [-4.84, 7.08, 32.65], [-5.78, 4.51, 32.06], [-5.94, 6.32, 31.21], [-4.28, 5.55, 30.48], [-6.97, 5.58, 29.72], [-4.97, 8.85, 28.89], [-4.75, 7.02, 28.16]], "relaxed_positions_A": [[-3.68, 7.82, 6.69], [-5.89, 6.89, 7.39], [-8.14, 5.87, 8.32], [-5.42, 3.97, 9.86], [0.39, 3.86, 9.81], [-6.06, 7.18, 11.36], [-2.6, 1.96, 10.95], [-8.0, 5.84, 12.35], [-2.58, 5.76, 12.16], [0.98, 4.49, 13.34], [-4.47, 4.49, 13.34], [-5.27, 7.73, 14.78], [-1.7, 2.62, 14.78], [-7.95, 5.85, 16.22], [-2.51, 5.85, 16.22], [1.02, 4.52, 17.25], [-4.42, 4.52, 17.25], [-0.89, 3.18, 18.28], [-4.47, 8.29, 18.28], [-7.14, 6.42, 19.72], [-1.7, 6.42, 19.72], [1.06, 4.55, 21.16], [-4.38, 4.55, 21.16], [-0.85, 3.31, 22.35], [-4.36, 8.28, 22.23], [-2.7, 2.1, 23.6], [-6.24, 6.89, 23.27], [-7.18, 10.05, 24.49], [-3.39, 5.57, 25.13], [-5.73, 4.25, 26.93], [-7.42, 7.15, 26.71], [-0.47, 4.73, 27.01], [-7.28, 7.27, 41.28], [1.27, 3.74, 40.26], [-6.09, 8.1, 39.39], [0.2, 2.99, 38.85], [0.37, 1.2, 37.99], [-6.6, 9.65, 37.12], [-7.54, 7.09, 36.59], [1.3, 3.76, 35.72], [-6.11, 8.09, 34.86], [0.18, 2.97, 34.32], [0.36, 1.19, 33.46], [-6.62, 9.63, 32.61], [-7.56, 7.08, 32.03], [1.3, 3.76, 31.17], [-6.06, 8.12, 30.38], [0.24, 3.02, 29.72], [0.4, 1.22, 28.86], [-6.63, 9.61, 28.21], [-0.05, 4.72, 41.28], [-0.51, 6.29, 40.26], [-0.74, 0.43, 39.39], [-1.58, 5.55, 38.85], [-1.42, 3.76, 37.99], [-1.25, 1.98, 37.12], [-0.31, 4.54, 36.59], [-0.49, 6.31, 35.72], [-0.75, 0.42, 34.86], [-1.6, 5.53, 34.32], [-1.42, 3.75, 33.46], [-1.25, 1.97, 32.62], [-0.31, 4.53, 32.04], [-0.47, 6.31, 31.19], [-0.7, 0.45, 30.38], [-1.57, 5.55, 29.78], [-1.42, 3.78, 28.89], [-1.26, 2.0, 28.17], [-3.7, 2.16, 41.28], [-4.17, 3.74, 40.26], [-2.52, 2.99, 39.39], [-5.24, 2.99, 38.85], [-3.2, 6.32, 37.99], [-3.03, 4.53, 37.12], [-2.09, 7.09, 36.59], [-4.15, 3.76, 35.72], [-2.54, 2.97, 34.86], [-5.26, 2.97, 34.32], [-3.21, 6.3, 33.46], [-3.04, 4.52, 32.62], [-2.1, 7.07, 32.05], [-4.14, 3.73, 31.21], [-2.48, 3.0, 30.39], [-5.22, 2.98, 29.78], [-3.27, 6.26, 29.04], [-3.04, 4.57, 28.13], [-5.49, 4.72, 41.28], [-5.96, 6.29, 40.26], [-4.31, 5.54, 39.39], [-7.03, 5.55, 38.85], [-4.99, 8.87, 37.99], [-4.82, 7.09, 37.12], [-5.75, 4.54, 36.59], [-5.93, 6.31, 35.72], [-4.32, 5.53, 34.86], [-7.05, 5.53, 34.32], [-5.0, 8.86, 33.46], [-4.84, 7.08, 32.62], [-5.77, 4.52, 32.05], [-5.95, 6.31, 31.19], [-4.29, 5.55, 30.45], [-6.98, 5.57, 29.72], [-4.97, 8.85, 28.89], [-4.74, 7.05, 28.12]], "largest_force_eV_per_A": 0.037}, "notes_on_the_results": {"known_limit": "The crystals have begun to react or mix, which the values include, where atoms have lost at least half of their shortest bonds to their own crystal and are bonded to the other: 2 Cl of CsICl₂ (from I to Ir) and 1 I of CsICl₂ (from Cl to Ir). Against measurements of liquid metals on crystals with a gap, this method's works of separation did worse than predicting no change. They are those of ideal, clean faces, and can be many times the measured ones, above all on diamond, SiC and nitrides. Where a line on other endings gives only their values, their warnings weren't printed. Such an ending may have a field, charge in its bands, next to no gap or rearranged atoms, as about half of those in a test of junctions did.", "warnings": ["The interface has rearranged, moving an atom of Cl in CsICl₂ by 3.5 Å. The work includes that, and another search could end elsewhere."]}, "run_times": ["structure search with the learned potential PET-MAD and D3 (104 atoms): 334 s on 16 vCPUs (AMD EPYC).", "r²SCAN+rVV10 potentials and edges of a bulk crystal in our DFT code (4 atoms): 6 s on 16 vCPUs (Intel Xeon).", "HSE06 band edges of a bulk crystal in our DFT code (4 atoms): 6 s on 16 vCPUs (AMD EPYC).", "r²SCAN+rVV10 relaxation of a slab in our DFT code, 5 runs (32 to 104 atoms): 29 to 196 s each on 16 vCPUs (AMD EPYC).", "r²SCAN+rVV10 single point of a slab in our DFT code, 5 runs (32 to 104 atoms): 30 to 272 s each on 16 vCPUs (AMD EPYC, Intel Xeon)."]}